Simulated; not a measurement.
{"formula": "In4SnSe7", "space_group": "Pc", "property": "band gap", "method": {"name": "HSE06, without phonons or spin–orbit coupling, but for the values that name the coupling", "program": "dft", "known_error": "In our tests on 150 semiconductors to which it gave 1 to 4 eV, HSE06 missed the measured gap by 0.3 eV on average, and was up to about 1 eV too narrow in ionic ones."}, "notes": ["The change that spin–orbit coupling makes to the gap is from HSE06 made self-consistent with it.", "Coordinates of k are in the reciprocal axes of the conventional cell."], "structure": {"cell": {"a": 8.013, "b": 7.093, "c": 13.794, "beta": 108.32}, "sites": [["In", "2a", 0, 0.0679, 0], ["In", "2a", 0.2579, 0.4186, 0.5131], ["In", "2a", 0.3891, 0.2565, 0.2511], ["In", "2a", 0.5117, 0.0804, 0.0055], ["Sn", "2a", 0.8663, 0.3442, 0.2062], ["Se", "2a", 0.1003, 0.0585, 0.2008], ["Se", "2a", 0.2118, 0.2504, 0.9211], ["Se", "2a", 0.383, 0.3975, 0.7055], ["Se", "2a", 0.5107, 0.2695, 0.4518], ["Se", "2a", 0.63, 0.0584, 0.205], ["Se", "2a", 0.738, 0.2944, 0.9653], ["Se", "2a", 0.9533, 0.2703, 0.4289]], "relaxed_in": "r²SCAN+rVV10", "starting_structure": "a guess, made by putting other elements into another crystal's structure, and relaxing or resizing it with learned potentials"}, "values": {"band_gap_eV": 2.16, "gap_type": "indirect", "valence_top_at": "zone-boundary point k = (0.5, 0, 0)", "conduction_bottom_at": "Γ", "least_direct_gap_eV": 2.24, "least_direct_gap_at": "Γ", "band_gap_with_spin_orbit_eV": 2.14, "gap_type_with_spin_orbit": "direct, or nearly so", "least_direct_gap_with_spin_orbit_eV": 2.14}, "ground_state": {"method": "r²SCAN+rVV10", "program": "dft", "energy_above_hull_meV_per_atom": 22, "band_gap_eV": 1.73, "band_gap_with_spin_orbit_eV": 1.72, "magnetic_order": "none"}, "run_times": {"this_property": ["HSE06 single point with band energies (24 atoms, 12 k-points, bands at 8 k-points): 68 s on 32 vCPUs (AMD EPYC).", "HSE06 single point with band energies (24 atoms, 9 k-points, bands at 1 k-point): 1.7 min on 16 vCPUs (AMD EPYC).", "HSE06+SOC single point with band energies (24 atoms, 9 k-points, bands at 1 k-point): 4.7 min on 32 vCPUs (Intel Xeon).", "Together these used 3.6 vCPU-hours."]}}